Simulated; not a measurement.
{"material": "P6/mmm NbB₂(0001) on Fdd2 Sr₃P₄(100)", "family": "metals on semiconductors and insulators", "design": {"substrate": "Sr3P4", "film": "NbB2", "fit": 1}, "method": "One abrupt interface between two stoichiometric slabs in vacuum, at 0 K, with the film strained to the substrate. Indices are on the axes of each space group's standard setting. Each crystal was relaxed beforehand in r²SCAN+rVV10 in VASP. The learned potential PET-MAD ranked its faces and endings, and with D3 chose the arrangement, and but for magnetic metals and some other magnets set the film's thinning and inner displacements and each slab's far face, which DFT holds as they are. r²SCAN+rVV10 in our DFT code (PAW, 480 eV, dipole correction) relaxed up to 6 Å on each side of the interface, and the same atoms of each slab alone, for up to three pairs of endings. The values are those of the pair with the highest work of separation less the cost of its two cuts, which is the potential's less what the bare slabs gain in DFT. Band edges are those of the unstrained bulk crystals in HSE06, plus any spin–orbit shift from r²SCAN in VASP, lined up by the atoms' potentials in each slab's middle, and followed to the interface along any field there.", "check_against_measurements": {"summary": "The barriers were compared with published measurements on 249 pairs, whatever face was measured and with a pair's two barriers related by its measured gap, and were 0.45 eV off for electrons and 0.53 for holes (root mean square), with the largest misses on wide gaps. Their differences between two substrates under one metal beat predicting none, though for electrons only narrowly without the gaps of over 5 eV, but those between two metals on one substrate didn't: they were 0.44 eV off against 0.38, though 70% of those measured at 0.2 eV or more had the right sign. The works were compared with those of 62 pairs, mostly from liquid drops on ceramics or glass and then raised by 28% (the median by which the solid metals' calculated surface energies exceed their liquids' measured surface tensions), and were 0.76 J/m² too high on average, most of all on nitrides, SiC and diamond, and their differences were worse than predicting none (1.04 against 0.54 J/m²). The dipole is unchecked. Where two metals' barriers were calculated to differ by 0.65 eV or more, the measured difference was typically a third of that, so a ranking of metals is the calculation's, and may not hold in real contacts. The 25 electron barriers that were calculated at 0.6 eV or less, with 1.5 eV or more for holes, were 0.5 eV too low on average. About a fifth of the library was added after this comparison: most of its magnets, ordered alloys and semimetals, every crystal of over 24 atoms, and those with Pr, Nd or a noble gas. Eleven electron barriers with those metals, seven of them Cr's, were then 0.77 eV off, or 0.43 without Cr on BN, which was 2.2 eV too low. Three more were stopped unfinished.", "properties": {"electron barrier": {"bar": "missed, with an error in a change of substrate of 0.63 eV, against a bar of 0.40 and 1.31 for predicting no change", "least_change_taken_as_resolved": "0.65 eV"}, "hole barrier": {"bar": "missed, with an error in a change of substrate of 0.80 eV, against a bar of 0.40 and 1.71 for predicting no change", "least_change_taken_as_resolved": "0.8 eV"}}, "failed": {"a barrier's change between two metals on one substrate": "an error of 0.44 eV, against a bar of 0.40 and 0.38 for predicting no change", "work of separation": "an error in a change of 1.04 J/m², against a bar of 0.45 and 0.54 for predicting no change"}}, "known_limit": "Against measurements of liquid metals on crystals with a gap, this method's works of separation did worse than predicting no change. They are those of ideal, clean faces, and can be many times the measured ones, above all on diamond, SiC and nitrides. Our DFT code often warns that a k-mesh, which is shifted off Γ, lacks the crystal's symmetry. For 107 bulk crystals with that warning, the HSE06 gaps were within 0.1 eV of VASP's. Its effect on the slabs is untested.", "warnings": ["Nothing tests how far the two crystals would react in time, or whether this interface could be grown. Other faces, endings or oxygen contents can give very different values."], "caution": "Some of these results are doubtful; see the notes after them.", "substrate": {"formula": "Sr3P4", "space_group": "Fdd2", "lattice_lengths_A": [14.271, 17.356, 5.837], "face": "(100)", "cells_in_the_ending": 1, "outer_planes_before_relaxing": "P, P at 1.1 Å, Sr₃ at 2.3 Å (the cut goes through a plane of P₂, and leaves it partly filled, with P)", "on_the_relaxed_bare_face": "each element's outermost atom lies at a depth of 0.0 Å for P and 0.8 Å for Sr", "hse06_gap_eV": 1.5, "r2scan_rvv10_gap_without_spin_orbit_coupling_eV": 1.08, "spin_orbit_coupling_included": true, "bare_ionisation_energy_eV": 4.83, "bare_electron_affinity_eV": 3.33}, "film": {"formula": "NbB2", "space_group": "P6/mmm", "lattice_lengths_A": [3.098, 3.098, 3.32], "face": "(0001)", "cells_in_the_ending": 1, "outer_planes_before_relaxing": "Nb, B₂ at 1.7 Å", "on_the_relaxed_bare_face": "each element's outermost atom lies at a depth of 0.0 Å for Nb and 1.5 Å for B", "note": "The lattice lengths are the unstrained crystal's, and the bare levels the strained film's.", "bare_work_function_eV": 4.6}, "fit": "12 cells of NbB₂(0001) on 2 of Sr₃P₄(100), with [11-20] along [011], in 101.3 Å² and 242 atoms; the film is strained by +4.7% and −3.0% in the plane and −0.6% along its normal", "values": {"electron_barrier_eV": 0.59, "hole_barrier_eV": 0.91, "work_of_separation_J_per_m2": 2.68, "shortest_distance_across_A": 2.4, "interface_dipole_eV": 0.68}, "standard_errors": {}, "definitions": {"electron_barrier_eV": "The substrate's conduction edge less the Fermi level.", "hole_barrier_eV": "The Fermi level less the substrate's valence edge.", "work_of_separation_J_per_m2": "The energy to part the interface into two relaxed slabs, with the film still strained.", "shortest_distance_across_A": "The shortest distance between an atom of the substrate and one of the film.", "interface_dipole_eV": "How far joining raises the film's levels against the substrate's, from where a common vacuum level puts them."}, "search": ["the learned potential PET-MAD, with D3's dispersion, relaxed 32 placings of 2 pairs of endings, and has a work of separation of 2.63 J/m² for this one", "Sr₃P₄ ends, before relaxing and in one cell of its face, in P, P at 1.1 Å, Sr₃ at 2.3 Å (the cut goes through a plane of P₂, and leaves it partly filled, with P)", "NbB₂ ends, before relaxing and in one cell of its face, in Nb, B₂ at 1.7 Å"], "other_endings": ["in the same DFT with NbB₂ ending in B₂, Nb at 1.7 Å, which ranks 1.19 J/m² behind: electron barrier 0.56 eV, hole barrier 0.94 eV, dipole +2.48 eV and work of separation 1.46 J/m², with a bare work function of 6.37 eV for NbB₂ and B–P nearest across (its joined cell's furthest atom, of Sr, moved 1.96 Å; less sure, for a field in a slab, states deep in a bare slab's gap, a rearranged joined cell and a rearranged bare slab)"], "bonding": "shortest distance across 2.40 Å (Nb–P, the film's atom first); contacts within 1.17 times their covalent radii and 0.7 Å of both atoms' shortest: Nb–P 11.8 per nm² at 2.40–2.63 Å, Nb–Sr 2.0 per nm² at 3.85–4.14 Å", "structure": {"cell_A": [[-2.919, 8.678, 0.0], [-11.674, 0.0, 0.0], [0.0, 0.0, 51.2]], "symbols": "P P Sr Sr Sr P P P P Sr Sr Sr P P P P Sr Sr Sr P P P P Sr Sr Sr P P P P Sr Sr Sr P P P P Sr Sr Sr P P P P Sr Sr Sr P P P P Sr Sr Sr P P P P Sr Sr Sr P P P P Sr Sr Sr P P P P Sr Sr Sr P P P P Sr Sr Sr P P P P Sr Sr Sr P P P P Sr Sr Sr P P B B Nb B B Nb B B Nb B B Nb B B Nb B B Nb B B Nb B B Nb B B Nb B B Nb B B Nb B B Nb B B Nb B B Nb B B Nb B B Nb B B Nb B B Nb B B Nb B B Nb B B Nb B B Nb B B Nb B B Nb B B Nb B B Nb B B Nb B B Nb B B Nb B B Nb B B Nb B B Nb B B Nb B B Nb B B Nb B B Nb B B Nb B B Nb B B Nb B B Nb B B Nb B B Nb B B Nb B B Nb B B Nb B B Nb B B Nb B B Nb", "substrate_atoms": 98, "positions_from_the_learned_potential_A": [[-3.23, 7.12, 6.52], [-6.33, 0.24, 7.66], [-12.05, 2.86, 8.74], [-6.32, 8.12, 7.8], [-3.22, 6.0, 9.14], [-11.49, 0.19, 9.91], [-11.88, 5.67, 9.89], [-3.96, 1.6, 10.32], [-1.54, 4.36, 11.09], [-1.46, 1.4, 12.14], [-10.26, 4.29, 12.2], [-13.07, 7.36, 12.21], [-1.47, 4.32, 13.32], [-10.27, 7.34, 13.48], [-11.73, 3.0, 14.43], [-11.68, 8.66, 14.59], [-2.91, 2.92, 15.71], [-0.02, 0.0, 15.74], [-11.67, 5.76, 15.77], [-2.93, 0.02, 16.89], [-2.97, 5.68, 17.05], [-1.51, 1.34, 18.0], [-10.22, 4.36, 18.16], [-4.37, 1.42, 19.28], [-1.48, 4.34, 19.31], [-10.21, 7.26, 19.34], [-10.22, 4.32, 20.46], [-13.19, 7.34, 20.62], [-2.97, 3.0, 21.57], [-8.76, 8.66, 21.73], [-11.67, 2.92, 22.84], [-2.94, 0.0, 22.88], [-2.91, 5.76, 22.91], [-0.01, 0.02, 24.03], [-11.73, 5.68, 24.19], [-4.43, 1.34, 25.14], [-1.47, 4.36, 25.29], [-1.43, 1.34, 26.41], [-10.2, 4.31, 26.36], [-13.1, 7.24, 26.52], [-13.1, 4.25, 27.62], [-10.2, 7.35, 27.74], [-11.62, 2.89, 28.54], [-11.6, 8.58, 28.97], [-3.06, 2.72, 29.92], [-11.61, 0.16, 30.17], [-11.34, 5.72, 30.0], [-5.89, 8.52, 31.34], [-12.4, 3.52, 31.58], [-9.07, 7.12, 6.52], [-0.49, 0.24, 7.66], [-6.22, 2.86, 8.74], [-12.16, 8.12, 7.8], [-9.05, 6.0, 9.14], [-5.65, 0.19, 9.91], [-6.04, 5.67, 9.89], [-9.79, 1.6, 10.32], [-7.37, 4.36, 11.09], [-7.29, 1.4, 12.14], [-4.42, 4.29, 12.2], [-7.23, 7.36, 12.21], [-7.31, 4.32, 13.32], [-4.43, 7.34, 13.48], [-5.89, 3.0, 14.43], [-5.85, 8.66, 14.59], [-8.75, 2.92, 15.71], [-5.86, 0.0, 15.74], [-5.83, 5.76, 15.77], [-8.76, 0.02, 16.89], [-8.81, 5.68, 17.05], [-7.35, 1.34, 18.0], [-4.39, 4.36, 18.16], [-10.21, 1.42, 19.28], [-7.32, 4.34, 19.31], [-4.37, 7.26, 19.34], [-4.39, 4.32, 20.46], [-7.35, 7.34, 20.62], [-8.81, 3.0, 21.57], [-2.93, 8.66, 21.73], [-5.83, 2.92, 22.84], [-8.78, 0.0, 22.88], [-8.75, 5.76, 22.91], [-5.85, 0.02, 24.03], [-5.89, 5.68, 24.19], [-10.27, 1.34, 25.14], [-7.31, 4.36, 25.29], [-7.3, 1.41, 26.37], [-4.38, 4.33, 26.42], [-7.24, 7.24, 26.5], [-7.31, 4.3, 27.56], [-4.29, 7.2, 28.0], [-5.91, 2.95, 28.59], [-5.79, 8.5, 28.95], [-8.69, 2.8, 29.99], [-8.65, 8.64, 30.01], [-5.85, 5.56, 30.15], [-11.31, 8.55, 31.33], [-5.86, 2.48, 31.43], [-5.16, 5.66, 44.68], [-3.79, 4.45, 44.68], [-3.38, 6.14, 43.06], [-5.16, 5.66, 41.39], [-3.79, 4.45, 41.39], [-3.38, 6.14, 39.74], [-5.16, 5.66, 38.1], [-3.79, 4.46, 38.1], [-3.39, 6.15, 36.47], [-5.17, 5.69, 34.81], [-3.81, 4.47, 34.83], [-3.39, 6.15, 33.31], [-8.32, 6.39, 44.68], [-6.95, 5.17, 44.68], [-6.54, 6.86, 43.06], [-8.33, 6.38, 41.39], [-6.95, 5.18, 41.39], [-6.54, 6.87, 39.74], [-8.32, 6.38, 38.1], [-6.95, 5.18, 38.1], [-6.55, 6.87, 36.43], [-8.32, 6.38, 34.77], [-6.96, 5.18, 34.78], [-6.55, 6.88, 33.21], [-11.48, 7.11, 44.68], [-10.12, 5.89, 44.68], [-9.7, 7.59, 43.06], [-11.49, 7.11, 41.39], [-10.11, 5.9, 41.39], [-9.7, 7.59, 39.74], [-11.49, 7.11, 38.1], [-10.11, 5.9, 38.1], [-9.7, 7.59, 36.42], [-11.49, 7.11, 34.79], [-10.11, 5.89, 34.79], [-9.78, 7.53, 33.19], [-2.97, 7.83, 44.68], [-13.28, 6.62, 44.68], [-12.87, 8.31, 43.06], [-2.98, 7.83, 41.39], [-13.28, 6.62, 41.39], [-12.87, 8.31, 39.74], [-2.97, 7.83, 38.1], [-13.27, 6.63, 38.1], [-12.86, 8.31, 36.44], [-2.98, 7.83, 34.81], [-13.28, 6.62, 34.8], [-12.88, 8.3, 33.24], [-4.19, 2.77, 44.68], [-2.82, 1.55, 44.68], [-2.41, 3.25, 43.06], [-4.19, 2.77, 41.39], [-2.82, 1.56, 41.39], [-2.41, 3.25, 39.74], [-4.19, 2.77, 38.1], [-2.82, 1.56, 38.1], [-2.42, 3.25, 36.46], [-4.22, 2.76, 34.8], [-2.83, 1.56, 34.81], [-2.4, 3.28, 33.36], [-7.35, 3.49, 44.68], [-5.98, 2.28, 44.68], [-5.57, 3.97, 43.06], [-7.35, 3.49, 41.39], [-5.98, 2.29, 41.39], [-5.57, 3.97, 39.74], [-7.35, 3.49, 38.1], [-5.98, 2.29, 38.1], [-5.58, 3.97, 36.44], [-7.35, 3.49, 34.75], [-5.98, 2.28, 34.77], [-5.54, 4.0, 33.27], [-10.51, 4.22, 44.68], [-9.14, 3.0, 44.68], [-8.73, 4.69, 43.06], [-10.51, 4.21, 41.39], [-9.14, 3.01, 41.39], [-8.73, 4.7, 39.74], [-10.51, 4.21, 38.1], [-9.14, 3.01, 38.1], [-8.72, 4.69, 36.45], [-10.48, 4.21, 34.79], [-9.11, 3.0, 34.75], [-8.73, 4.75, 33.24], [-2.0, 4.94, 44.68], [-12.3, 3.72, 44.68], [-11.89, 5.42, 43.06], [-2.0, 4.94, 41.39], [-12.3, 3.73, 41.39], [-11.89, 5.42, 39.74], [-2.0, 4.94, 38.1], [-12.3, 3.73, 38.1], [-11.89, 5.42, 36.44], [-2.02, 4.95, 34.83], [-12.29, 3.72, 34.85], [-11.92, 5.36, 33.31], [-6.13, 8.56, 44.68], [-4.77, 7.34, 44.68], [-1.44, 0.35, 43.06], [-6.14, 8.55, 41.39], [-4.76, 7.35, 41.39], [-1.44, 0.36, 39.74], [-6.14, 8.55, 38.1], [-4.76, 7.35, 38.1], [-1.44, 0.36, 36.45], [-6.14, 8.55, 34.79], [-4.77, 7.36, 34.79], [-1.44, 0.35, 33.26], [-6.38, 0.6, 44.68], [-7.93, 8.06, 44.68], [-4.6, 1.08, 43.06], [-6.38, 0.6, 41.39], [-7.92, 8.07, 41.39], [-4.6, 1.08, 39.74], [-6.38, 0.6, 38.1], [-7.92, 8.07, 38.1], [-4.6, 1.08, 36.43], [-6.37, 0.59, 34.72], [-7.94, 8.08, 34.73], [-4.54, 1.1, 33.17], [-9.54, 1.32, 44.68], [-8.17, 0.11, 44.68], [-7.76, 1.8, 43.06], [-9.54, 1.32, 41.39], [-8.17, 0.12, 41.39], [-7.76, 1.8, 39.74], [-9.54, 1.32, 38.1], [-8.17, 0.12, 38.1], [-7.75, 1.8, 36.42], [-9.52, 1.31, 34.77], [-8.16, 0.11, 34.77], [-7.72, 1.77, 33.14], [-1.02, 2.05, 44.68], [-11.33, 0.83, 44.68], [-10.92, 2.52, 43.06], [-1.03, 2.04, 41.39], [-11.33, 0.84, 41.39], [-10.92, 2.53, 39.74], [-1.03, 2.04, 38.1], [-11.33, 0.84, 38.1], [-10.9, 2.52, 36.44], [-1.02, 2.03, 34.82], [-11.31, 0.83, 34.81], [-10.93, 2.52, 33.27]], "relaxed_positions_A": [[-3.23, 7.12, 6.52], [-6.33, 0.24, 7.66], [-12.05, 2.86, 8.74], [-6.32, 8.12, 7.8], [-3.22, 6.0, 9.14], [-11.49, 0.19, 9.91], [-11.88, 5.67, 9.89], [-3.96, 1.6, 10.32], [-1.54, 4.36, 11.09], [-1.46, 1.4, 12.14], [-10.26, 4.29, 12.2], [-13.07, 7.36, 12.21], [-1.47, 4.32, 13.32], [-10.27, 7.34, 13.48], [-11.73, 3.0, 14.43], [-11.68, 8.66, 14.59], [-2.91, 2.92, 15.71], [-0.02, 0.0, 15.74], [-11.67, 5.76, 15.77], [-2.93, 0.02, 16.89], [-2.97, 5.68, 17.05], [-1.51, 1.34, 18.0], [-10.22, 4.36, 18.16], [-4.37, 1.42, 19.28], [-1.48, 4.34, 19.31], [-10.21, 7.26, 19.34], [-10.22, 4.32, 20.46], [-13.19, 7.34, 20.62], [-2.97, 3.0, 21.57], [-8.76, 8.66, 21.73], [-11.67, 2.92, 22.84], [-2.94, 0.0, 22.88], [-2.91, 5.76, 22.91], [-0.01, 0.02, 24.03], [-11.73, 5.68, 24.19], [-4.43, 1.34, 25.14], [-1.47, 4.36, 25.29], [-1.43, 1.37, 26.45], [-10.23, 4.34, 26.44], [-13.12, 7.25, 26.48], [-13.17, 4.27, 27.63], [-10.23, 7.3, 27.74], [-11.69, 2.99, 28.66], [-11.64, 8.66, 28.77], [-3.06, 2.71, 30.04], [-11.66, 0.2, 30.16], [-11.74, 5.89, 29.98], [-5.9, 8.51, 31.54], [-12.29, 3.5, 31.67], [-9.07, 7.12, 6.52], [-0.49, 0.24, 7.66], [-6.22, 2.86, 8.74], [-12.16, 8.12, 7.8], [-9.05, 6.0, 9.14], [-5.65, 0.19, 9.91], [-6.04, 5.67, 9.89], [-9.79, 1.6, 10.32], [-7.37, 4.36, 11.09], [-7.29, 1.4, 12.14], [-4.42, 4.29, 12.2], [-7.23, 7.36, 12.21], [-7.31, 4.32, 13.32], [-4.43, 7.34, 13.48], [-5.89, 3.0, 14.43], [-5.85, 8.66, 14.59], [-8.75, 2.92, 15.71], [-5.86, 0.0, 15.74], [-5.83, 5.76, 15.77], [-8.76, 0.02, 16.89], [-8.81, 5.68, 17.05], [-7.35, 1.34, 18.0], [-4.39, 4.36, 18.16], [-10.21, 1.42, 19.28], [-7.32, 4.34, 19.31], [-4.37, 7.26, 19.34], [-4.39, 4.32, 20.46], [-7.35, 7.34, 20.62], [-8.81, 3.0, 21.57], [-2.93, 8.66, 21.73], [-5.83, 2.92, 22.84], [-8.78, 0.0, 22.88], [-8.75, 5.76, 22.91], [-5.85, 0.02, 24.03], [-5.89, 5.68, 24.19], [-10.27, 1.34, 25.14], [-7.31, 4.36, 25.29], [-7.29, 1.41, 26.42], [-4.41, 4.32, 26.45], [-7.25, 7.25, 26.49], [-7.32, 4.31, 27.6], [-4.27, 7.23, 27.94], [-5.94, 2.99, 28.71], [-5.8, 8.52, 28.84], [-8.71, 2.8, 30.07], [-8.68, 8.59, 30.04], [-5.78, 5.66, 30.14], [-11.24, 8.57, 31.55], [-5.83, 2.44, 31.56], [-5.11, 5.64, 44.81], [-3.75, 4.42, 44.82], [-3.33, 6.11, 43.19], [-5.12, 5.63, 41.53], [-3.74, 4.43, 41.53], [-3.33, 6.12, 39.88], [-5.12, 5.63, 38.23], [-3.74, 4.43, 38.23], [-3.34, 6.12, 36.59], [-5.12, 5.66, 34.92], [-3.76, 4.42, 34.94], [-3.34, 6.11, 33.44], [-8.27, 6.36, 44.81], [-6.91, 5.14, 44.82], [-6.5, 6.84, 43.19], [-8.28, 6.35, 41.53], [-6.9, 5.15, 41.53], [-6.5, 6.84, 39.88], [-8.28, 6.36, 38.23], [-6.9, 5.15, 38.23], [-6.5, 6.84, 36.59], [-8.28, 6.37, 34.9], [-6.91, 5.15, 34.9], [-6.5, 6.86, 33.37], [-11.44, 7.08, 44.81], [-10.07, 5.87, 44.82], [-9.66, 7.56, 43.19], [-11.44, 7.08, 41.53], [-10.07, 5.87, 41.53], [-9.66, 7.56, 39.88], [-11.44, 7.08, 38.23], [-10.06, 5.87, 38.23], [-9.66, 7.57, 36.57], [-11.43, 7.09, 34.92], [-10.06, 5.86, 34.91], [-9.74, 7.52, 33.35], [-2.92, 7.8, 44.81], [-13.23, 6.59, 44.82], [-12.82, 8.28, 43.19], [-2.93, 7.8, 41.53], [-13.23, 6.6, 41.53], [-12.82, 8.29, 39.88], [-2.93, 7.8, 38.23], [-13.23, 6.6, 38.23], [-12.8, 8.29, 36.59], [-2.93, 7.81, 34.93], [-13.24, 6.59, 34.92], [-12.83, 8.26, 33.38], [-4.14, 2.74, 44.81], [-2.77, 1.53, 44.82], [-2.36, 3.22, 43.19], [-4.14, 2.74, 41.53], [-2.77, 1.53, 41.53], [-2.36, 3.22, 39.88], [-4.14, 2.74, 38.23], [-2.77, 1.54, 38.23], [-2.37, 3.22, 36.59], [-4.17, 2.74, 34.91], [-2.78, 1.53, 34.92], [-2.32, 3.24, 33.46], [-7.3, 3.47, 44.81], [-5.93, 2.25, 44.82], [-5.52, 3.94, 43.19], [-7.31, 3.46, 41.53], [-5.93, 2.26, 41.53], [-5.52, 3.95, 39.88], [-7.3, 3.46, 38.23], [-5.93, 2.26, 38.23], [-5.54, 3.95, 36.59], [-7.3, 3.46, 34.88], [-5.93, 2.25, 34.92], [-5.5, 3.96, 33.38], [-10.46, 4.19, 44.81], [-9.1, 2.97, 44.82], [-8.68, 4.67, 43.19], [-10.47, 4.18, 41.53], [-9.09, 2.98, 41.53], [-8.68, 4.67, 39.88], [-10.47, 4.19, 38.23], [-9.09, 2.98, 38.23], [-8.68, 4.67, 36.58], [-10.45, 4.18, 34.92], [-9.07, 2.96, 34.89], [-8.69, 4.69, 33.43], [-1.95, 4.91, 44.81], [-12.26, 3.7, 44.82], [-11.85, 5.39, 43.19], [-1.96, 4.91, 41.53], [-12.26, 3.7, 41.53], [-11.85, 5.39, 39.88], [-1.95, 4.91, 38.23], [-12.25, 3.7, 38.23], [-11.85, 5.39, 36.58], [-1.97, 4.92, 34.94], [-12.24, 3.69, 34.96], [-11.86, 5.34, 33.44], [-6.08, 8.53, 44.81], [-4.72, 7.31, 44.82], [-1.39, 0.33, 43.19], [-6.09, 8.52, 41.53], [-4.72, 7.32, 41.53], [-1.39, 0.33, 39.88], [-6.09, 8.53, 38.23], [-4.71, 7.32, 38.23], [-1.39, 0.33, 36.6], [-6.09, 8.53, 34.94], [-4.72, 7.32, 34.92], [-1.41, 0.31, 33.39], [-6.33, 0.57, 44.81], [-7.88, 8.04, 44.82], [-4.55, 1.05, 43.19], [-6.33, 0.57, 41.53], [-7.88, 8.04, 41.53], [-4.55, 1.05, 39.88], [-6.33, 0.57, 38.23], [-7.88, 8.04, 38.23], [-4.56, 1.05, 36.58], [-6.32, 0.57, 34.86], [-7.88, 8.05, 34.87], [-4.5, 1.06, 33.31], [-9.49, 1.3, 44.81], [-8.12, 0.08, 44.82], [-7.71, 1.77, 43.19], [-9.49, 1.29, 41.53], [-8.12, 0.09, 41.53], [-7.71, 1.78, 39.88], [-9.49, 1.29, 38.23], [-8.12, 0.09, 38.23], [-7.71, 1.77, 36.59], [-9.47, 1.28, 34.9], [-8.11, 0.09, 34.92], [-7.67, 1.75, 33.28], [-0.98, 2.02, 44.81], [-11.28, 0.8, 44.82], [-10.87, 2.5, 43.19], [-0.98, 2.02, 41.53], [-11.28, 0.81, 41.53], [-10.87, 2.5, 39.88], [-0.98, 2.02, 38.23], [-11.28, 0.81, 38.23], [-10.87, 2.5, 36.59], [-0.97, 2.01, 34.94], [-11.26, 0.8, 34.92], [-10.88, 2.5, 33.42]], "largest_force_eV_per_A": 0.044}, "notes_on_the_results": {"warnings": ["The slab of Sr₃P₄ carries a field, by which its levels are put 0.29 eV higher at the interface than in its middle. The values are less sure for that.", "Alone, the slab of Sr₃P₄ has states deep in its gap, as a face that isn't fully reconstructed does. Its bare levels, the dipole and the work may therefore be far from a real surface's, and so may the line-up where the crystals hardly bond.", "The joined cell has rearranged, moving an atom of P in Sr₃P₄ by 2.4 Å, and another search could end elsewhere.", "The crystals have begun to react or mix, and the values include that. These atoms have lost at least half of their shortest bonds to their own crystal, and are bonded to the other: 2 P of Sr₃P₄ (from P to Nb).", "Alone, the slab of Sr₃P₄ has rearranged, moving an atom of P by 2.7 Å. Its bare levels are that slab's, and the work is measured against it."]}, "run_times": ["structure search with the learned potential PET-MAD and D3 (242 atoms): 410 s on 16 vCPUs (AMD EPYC).", "r²SCAN+rVV10 potentials and edges of a bulk crystal in our DFT code (14 atoms): 8 s on 16 vCPUs (AMD EPYC).", "HSE06 band edges of a bulk crystal in our DFT code (14 atoms): 17 s on 16 vCPUs (AMD EPYC).", "r²SCAN+rVV10 relaxation of a slab in our DFT code, 5 runs (98 to 242 atoms): 107 to 1,222 s each on 16 vCPUs (AMD EPYC, Intel Xeon).", "r²SCAN+rVV10 single point of a slab in our DFT code, 2 runs (242 atoms): 377 to 427 s each on 60 vCPUs (Intel Xeon).", "r²SCAN+rVV10 single point of a slab in our DFT code, 3 runs (98 to 144 atoms): 45 to 215 s each on 16 vCPUs (AMD EPYC, Intel Xeon)."]}